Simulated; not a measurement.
{"series": "On surfaces of AlF₃, a metal atom takes 1 CH₃CN", "what_changes": "the face or the site", "about": "These values are gathered from the members' own records, and the series may have further members that aren't given here. A pair of members is compared in the methods that have both. The methods disagree on it if two put it in opposite orders, each by more than any stated margin, and it's otherwise too close to tell if one is within that margin. Signs are counted likewise. A percentage is null where the mean size is within the margin. Agreement between methods doesn't show that they're right.", "quantities": [{"quantity": "the energy to take up the last ligand, in eV", "methods_and_checks": ["A model of a step in thermal atomic layer etching. Materials and reagents are varied systematically, so this pair needn't be a known or workable etch. Each value is the energy of its equation's right side less the left, so a large positive one is a very unfavourable step. What isn't in square brackets is a gas. Each gas is the one written molecule, though some would condense or form dimers, as those of Al and Ga do strongly. Plane-wave PAW DFT, with no zero-point terms. Learned potentials proposed the structures, r²SCAN+rVV10 converged them, and any other method is a single point on those. RPBE has no dispersion term, so can put a state that dispersion binds, as it does a large adsorbed molecule, far too high. This sort of step hasn't been checked against measurements on surfaces. With two or more ligands on the atom, one search alone can miss a far lower form. "], "members": [{"member": "α-AlF₃(01-12) at its fivefold site", "note": "[surface] + CH₃CN → [Al with 1 CH₃CN].", "r²SCAN+rVV10": -1.99, "HSE06-D3(BJ)": -1.87, "rev-vdW-DF2": -1.78, "RPBE": -1.14, "ωB97M-V": -1.92}, {"member": "α-AlF₃(01-12) at its sixfold site", "note": "[surface] + CH₃CN → [Al with 1 CH₃CN]. With 1 CH₃CN, 1 of the surface's own F has gone to a new site, and that state's energy includes this, on which the methods can differ much. By a learned potential, the surface with 1 CH₃CN on its Al atom is metastable by about 0.3 eV.", "r²SCAN+rVV10": -1.68, "HSE06-D3(BJ)": -1.53, "rev-vdW-DF2": -1.47, "RPBE": -0.75, "ωB97M-V": -1.59}, {"member": "α-AlF₃(01-12) with one added AlF₃ unit", "note": "[surface] + CH₃CN → [Al with 1 CH₃CN]. By a learned potential, the surface with 1 CH₃CN on its Al atom is metastable by about 0.8 eV.", "r²SCAN+rVV10": -1.15, "HSE06-D3(BJ)": -1.07, "rev-vdW-DF2": -1.13, "RPBE": -0.63, "ωB97M-V": -1.1}], "agreement": {"margin": 0.03, "all methods but RPBE": {"on_each_member's_sign": {"agree": 3, "disagree": 0}, "on_each_pair's_order": {"agree": 3, "disagree": 0}}, "all methods": {"on_each_member's_sign": {"agree": 3, "disagree": 0}, "on_each_pair's_order": {"agree": 3, "disagree": 0}}, "HSE06-D3(BJ) against r²SCAN+rVV10": {"on_each_member's_sign": {"agree": 3, "disagree": 0}, "on_each_pair's_order": {"agree": 3, "disagree": 0}, "mean_difference": 0.117, "mean_absolute_difference_as_percent_of_the_mean_size": 7.3, "mean_absolute_difference_in_changes_between_members_as_percent_of_their_mean_size": 8.3}, "rev-vdW-DF2 against r²SCAN+rVV10": {"on_each_member's_sign": {"agree": 3, "disagree": 0}, "on_each_pair's_order": {"agree": 3, "disagree": 0}, "mean_difference": 0.147, "mean_absolute_difference_as_percent_of_the_mean_size": 9.1, "mean_absolute_difference_in_changes_between_members_as_percent_of_their_mean_size": 22.6}, "ωB97M-V against r²SCAN+rVV10": {"on_each_member's_sign": {"agree": 3, "disagree": 0}, "on_each_pair's_order": {"agree": 3, "disagree": 0}, "mean_difference": 0.07, "mean_absolute_difference_as_percent_of_the_mean_size": 4.4, "mean_absolute_difference_in_changes_between_members_as_percent_of_their_mean_size": 4.8}, "RPBE against r²SCAN+rVV10": {"on_each_member's_sign": {"agree": 3, "disagree": 0}, "on_each_pair's_order": {"agree": 3, "disagree": 0}, "mean_difference": 0.767, "mean_absolute_difference_as_percent_of_the_mean_size": 47.7, "mean_absolute_difference_in_changes_between_members_as_percent_of_their_mean_size": 48.8}}}, {"quantity": "the energy for the atom to leave with its ligands, in eV", "methods_and_checks": ["A model of a step in thermal atomic layer etching. Materials and reagents are varied systematically, so this pair needn't be a known or workable etch. Each value is the energy of its equation's right side less the left, so a large positive one is a very unfavourable step. What isn't in square brackets is a gas. Each gas is the one written molecule, though some would condense or form dimers, as those of Al and Ga do strongly. Plane-wave PAW DFT, with no zero-point terms. Learned potentials proposed the structures, r²SCAN+rVV10 converged them, and any other method is a single point on those. RPBE has no dispersion term, so can put a state that dispersion binds, as it does a large adsorbed molecule, far too high. This sort of step hasn't been checked against measurements on surfaces. With two or more ligands on the atom, one search alone can miss a far lower form. "], "members": [{"member": "α-AlF₃(01-12) at its fivefold site", "note": "[Al with 1 CH₃CN] → [vacancy] + AlF₃(CH₃CN). In r²SCAN+rVV10 the vacancy can heal by 0.7 eV.", "r²SCAN+rVV10": 6.18, "HSE06-D3(BJ)": 5.67, "rev-vdW-DF2": 5.19, "RPBE": 3.24, "ωB97M-V": 5.98}, {"member": "α-AlF₃(01-12) at its sixfold site", "note": "[Al with 1 CH₃CN] → [vacancy] + AlF₃(CH₃CN). With 1 CH₃CN, 1 of the surface's own F has gone to a new site, and that state's energy includes this, on which the methods can differ much. By a learned potential, the surface with 1 CH₃CN on its Al atom is metastable by about 0.3 eV. In r²SCAN+rVV10 the vacancy can heal by 0.8 eV.", "r²SCAN+rVV10": 5.95, "HSE06-D3(BJ)": 5.4, "rev-vdW-DF2": 4.94, "RPBE": 2.93, "ωB97M-V": 5.71}, {"member": "α-AlF₃(01-12) with one added AlF₃ unit", "note": "[Al with 1 CH₃CN] → [vacancy] + AlF₃(CH₃CN). By a learned potential, the surface with 1 CH₃CN on its Al atom is metastable by about 0.8 eV.", "r²SCAN+rVV10": 3.17, "HSE06-D3(BJ)": 2.83, "rev-vdW-DF2": 2.63, "RPBE": 1.31, "ωB97M-V": 3.02}], "agreement": {"margin": 0.03, "all methods but RPBE": {"on_each_member's_sign": {"agree": 3, "disagree": 0}, "on_each_pair's_order": {"agree": 3, "disagree": 0}}, "all methods": {"on_each_member's_sign": {"agree": 3, "disagree": 0}, "on_each_pair's_order": {"agree": 3, "disagree": 0}}, "HSE06-D3(BJ) against r²SCAN+rVV10": {"on_each_member's_sign": {"agree": 3, "disagree": 0}, "on_each_pair's_order": {"agree": 3, "disagree": 0}, "mean_difference": -0.467, "mean_absolute_difference_as_percent_of_the_mean_size": 9.2, "mean_absolute_difference_in_changes_between_members_as_percent_of_their_mean_size": 7.0}, "rev-vdW-DF2 against r²SCAN+rVV10": {"on_each_member's_sign": {"agree": 3, "disagree": 0}, "on_each_pair's_order": {"agree": 3, "disagree": 0}, "mean_difference": -0.847, "mean_absolute_difference_as_percent_of_the_mean_size": 16.6, "mean_absolute_difference_in_changes_between_members_as_percent_of_their_mean_size": 15.6}, "ωB97M-V against r²SCAN+rVV10": {"on_each_member's_sign": {"agree": 3, "disagree": 0}, "on_each_pair's_order": {"agree": 3, "disagree": 0}, "mean_difference": -0.197, "mean_absolute_difference_as_percent_of_the_mean_size": 3.9, "mean_absolute_difference_in_changes_between_members_as_percent_of_their_mean_size": 3.0}, "RPBE against r²SCAN+rVV10": {"on_each_member's_sign": {"agree": 3, "disagree": 0}, "on_each_pair's_order": {"agree": 3, "disagree": 0}, "mean_difference": -2.61, "mean_absolute_difference_as_percent_of_the_mean_size": 51.1, "mean_absolute_difference_in_changes_between_members_as_percent_of_their_mean_size": 38.5}}}, {"quantity": "the energy of the whole removal from this site, in eV", "methods_and_checks": ["A model of a step in thermal atomic layer etching. Materials and reagents are varied systematically, so this pair needn't be a known or workable etch. Each value is the energy of its equation's right side less the left, so a large positive one is a very unfavourable step. What isn't in square brackets is a gas. Each gas is the one written molecule, though some would condense or form dimers, as those of Al and Ga do strongly. Plane-wave PAW DFT, with no zero-point terms. Learned potentials proposed the structures, r²SCAN+rVV10 converged them, and any other method is a single point on those. RPBE has no dispersion term, so can put a state that dispersion binds, as it does a large adsorbed molecule, far too high. This sort of step hasn't been checked against measurements on surfaces. With two or more ligands on the atom, one search alone can miss a far lower form. "], "members": [{"member": "α-AlF₃(01-12) at its fivefold site", "note": "[surface] + CH₃CN → [vacancy] + AlF₃(CH₃CN). In r²SCAN+rVV10 the vacancy can heal by 0.7 eV.", "r²SCAN+rVV10": 4.2, "HSE06-D3(BJ)": 3.8, "rev-vdW-DF2": 3.41, "RPBE": 2.09, "ωB97M-V": 4.06}, {"member": "α-AlF₃(01-12) at its sixfold site", "note": "[surface] + CH₃CN → [vacancy] + AlF₃(CH₃CN). In r²SCAN+rVV10 the vacancy can heal by 0.8 eV.", "r²SCAN+rVV10": 4.26, "HSE06-D3(BJ)": 3.87, "rev-vdW-DF2": 3.47, "RPBE": 2.18, "ωB97M-V": 4.12}, {"member": "α-AlF₃(01-12) with one added AlF₃ unit", "note": "[surface] + CH₃CN → [vacancy] + AlF₃(CH₃CN).", "r²SCAN+rVV10": 2.02, "HSE06-D3(BJ)": 1.76, "rev-vdW-DF2": 1.5, "RPBE": 0.67, "ωB97M-V": 1.92}], "agreement": {"margin": 0.03, "all methods but RPBE": {"on_each_member's_sign": {"agree": 3, "disagree": 0}, "on_each_pair's_order": {"agree": 3, "disagree": 0}}, "all methods": {"on_each_member's_sign": {"agree": 3, "disagree": 0}, "on_each_pair's_order": {"agree": 3, "disagree": 0}}, "HSE06-D3(BJ) against r²SCAN+rVV10": {"on_each_member's_sign": {"agree": 3, "disagree": 0}, "on_each_pair's_order": {"agree": 3, "disagree": 0}, "mean_difference": -0.35, "mean_absolute_difference_as_percent_of_the_mean_size": 10.0, "mean_absolute_difference_in_changes_between_members_as_percent_of_their_mean_size": 6.3}, "rev-vdW-DF2 against r²SCAN+rVV10": {"on_each_member's_sign": {"agree": 3, "disagree": 0}, "on_each_pair's_order": {"agree": 3, "disagree": 0}, "mean_difference": -0.7, "mean_absolute_difference_as_percent_of_the_mean_size": 20.0, "mean_absolute_difference_in_changes_between_members_as_percent_of_their_mean_size": 12.1}, "ωB97M-V against r²SCAN+rVV10": {"on_each_member's_sign": {"agree": 3, "disagree": 0}, "on_each_pair's_order": {"agree": 3, "disagree": 0}, "mean_difference": -0.127, "mean_absolute_difference_as_percent_of_the_mean_size": 3.6, "mean_absolute_difference_in_changes_between_members_as_percent_of_their_mean_size": 1.8}, "RPBE against r²SCAN+rVV10": {"on_each_member's_sign": {"agree": 3, "disagree": 0}, "on_each_pair's_order": {"agree": 3, "disagree": 0}, "mean_difference": -1.85, "mean_absolute_difference_as_percent_of_the_mean_size": 52.9, "mean_absolute_difference_in_changes_between_members_as_percent_of_their_mean_size": 33.9}}}]}